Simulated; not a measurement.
{"formula": "Hf2Mn5B4", "space_group": "Fmmm", "property": "magnetic ground state among collinear orders", "method": {"name": "r²SCAN", "program": "dft", "known_error": "On metals of V to Ni other than oxides and halides in our tests, it told rightly whether a magnet has a net moment or is an antiferromagnet in 82 of 96, made strong magnets' net moments 14% too large on average, and gave moments to 13 of 22 that have no magnetic order. Its competing phases and elements may have used any of our builds. Put on one zero, their energies agreed within 0.13 meV per atom in nine of ten, but about one magnetic run in fifty ended in another state."}, "notes": ["The moments are spins alone, and a site's is that within a sphere whose radius is about 0.4 of its atom's shortest bond.", "A label such as Mn2 counts that element's sites, in the structure's order.", "The values with spin–orbit coupling rest on a further run, with no atom moved and the spins started along c. All the others leave it out.", "Plain r²SCAN's moments in the antiferromagnetic metals that we tested were about right where the measured ones are large, but 1 to 2 μB too high where those are about 2 μB or less. Plain r²SCAN also gives moments, small or large, to many metals that have no magnetic order."], "caution": "Some of these results are doubtful; see the notes after them.", "values": {"magnetic_order": "antiferromagnetic", "kind_of_order_is_decided_in_this_method": true, "net_moment_μB_per_formula_unit": 0.0, "site_moments_μB": {"Mn2": [2.97, -2.97], "Mn3": [1.72, -1.72]}, "with_spin_orbit": {"sizes_of_spin_moments_μB": {"Mn": {"from": 0.0, "to": 2.97}}}, "without_it_on_the_same_k_points": {"sizes_of_spin_moments_μB": {"Mn": {"from": 0.0, "to": 2.97}}}, "list_of_orders": [{"order": "the ground state's order (spins opposed in all of the Mn2–Mn2 pairs at 2.40 Å and all of the Mn3–Mn3 pairs at 2.40 Å)", "energy_meV_per_magnetic_atom": -69}, {"order": "spins opposed in all of the Mn2–Mn2 pairs at 2.40 Å, none of the Mn3–Mn3 pairs at 2.40 Å and half of the Mn1–Mn2 pairs at 2.58 Å", "energy_meV_per_magnetic_atom": -1.3}, {"order": "parallel spins", "energy_meV_per_magnetic_atom": 0}]}, "structure": {"cell": {"a": 4.797, "b": 9.144, "c": 11.309}, "sites": [["Hf", "8i", 0, 0, 0.3582], ["Mn", "4a", 0, 0, 0], ["Mn", "8e", 0.25, 0.25, 0], ["Mn", "8f", 0.25, 0.25, 0.25], ["B", "16m", 0, 0.1162, 0.1461]], "relaxed_in": "r²SCAN", "starting_structure": "a guess, made by putting other elements into a known structure and scaling its cell"}, "ground_state": {"method": "r²SCAN", "program": "dft", "energy_above_hull_meV_per_atom": 227}, "notes_on_the_results": {"notes": ["By their coarse meshes of k-points, the list's energies can be several meV off.", "The crystal's relaxation moved far from the starting structure.", "Spins are opposed in all of the Mn2–Mn2 pairs at 2.40 Å and in all of the Mn3–Mn3 pairs at 2.40 Å. The spins form alternating (112) layers, 1.7 Å apart.", "This is the lowest state found from 28 collinear starts. The list's distances and energies, per magnetic atom, are from rougher runs with fewer k-points, on one structure close to the final one. With the two compared states relaxed and with the full k-points, this state lies 20 meV per magnetic atom below parallel spins. The list leaves out further states, from +34 up. The atoms that count as magnetic here are 4/5 of the Mn."]}}